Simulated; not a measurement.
{"formula": "TiMn4Co10Ga5", "space_group": "R-3m", "property": "Bader charges", "method": {"name": "r²SCAN, with Bader's analysis of the density", "program": "our DFT code", "known_error": "In our tests on over 100 crystals, our DFT code's and VASP's mean charges of an element differed by 0.01 e in the median, and by about 0.3 e at most, in perchlorates, where our DFT code's match a calculation with all the electrons."}, "notes": ["Sites are numbered by element in the order of the structure's list, and are given only where an element's atoms differ by 0.05 e or more.", "A Bader charge is not an oxidation state: in a salt it's usually smaller, and in an alloy it also counts how the atoms share the space.", "Our own script averages the atoms' charges, and gives any maximum of the density on a bond between two like atoms of a non-metal or metalloid to those atoms.", "Electrons between the atoms, as in an electride, count as an atom's unless the density has a maximum there.", "The remaining notes are on the crystal's structure and ground state.", "r²SCAN can give a metal moments that are too large, or that the real one lacks, and can choose the wrong order."], "caution": "The crystal's structure or ground state is in some doubt; see the notes after the results.", "structure": {"cell": {"a": 4.039, "c": 49.542}, "sites": [["Ti", "3a", 0, 0, 0], ["Mn", "6c", 0, 0, 0.2011], ["Mn", "6c", 0, 0, 0.4004], ["Co", "6c", 0, 0, 0.05], ["Co", "6c", 0, 0, 0.151], ["Co", "6c", 0, 0, 0.2498], ["Co", "6c", 0, 0, 0.3501], ["Co", "6c", 0, 0, 0.4504], ["Ga", "3b", 0, 0, 0.5], ["Ga", "6c", 0, 0, 0.1001], ["Ga", "6c", 0, 0, 0.2991]], "relaxed_in": "r²SCAN", "starting_structure": "a guess, made by putting other elements into another crystal's structure, and relaxing or resizing it with learned potentials"}, "values": {"mean_charges_e": {"Ti": 1.37, "Mn": 0.54, "Co": -0.43, "Ga": 0.16}, "charges_of_unlike_sites_e": {"Co1": -0.46, "Co2": -0.35, "Co3": -0.38, "Co4": -0.61, "Co5": -0.36, "Ga1": 0.16, "Ga2": 0.22, "Ga3": 0.11}, "mean_basin_volumes_Å3": {"Ti": 8.9, "Mn": 10.4, "Co": 12.3, "Ga": 11.9}}, "ground_state": {"method": "r²SCAN", "program": "our DFT code", "energy_above_hull_meV_per_atom": 0, "magnetic_order": "antiferromagnetic", "kind_of_order_is_decided_in_this_method": false}, "notes_on_the_results": {"notes": ["The remaining notes are on the crystal's structure and ground state.", "The magnetic order is undecided, since the lowest states are too close to rank with confidence."]}, "run_times": {"this_property": ["Our DFT code, r²SCAN single point with Bader charges (40 atoms, 625 k-points, spin-polarised): 11 min on 16 vCPUs (AMD EPYC)."]}}